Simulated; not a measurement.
{"material": "I4₁md TaAs(103) on Fddd Ag₂SO₄(111)", "family": "metals on semiconductors and insulators", "design": {"substrate": "Ag2SO4", "film": "TaAs", "fit": 1}, "method": "One abrupt interface between two stoichiometric slabs in vacuum, at 0 K, with the film strained to the substrate. Indices are on the axes of each space group's standard setting. Each crystal was relaxed beforehand in r²SCAN+rVV10 in VASP. The learned potential PET-MAD ranked its faces and endings, and with D3 chose the arrangement, and but for magnetic metals and some other magnets set the film's thinning and inner displacements and each slab's far face, which DFT holds as they are. r²SCAN+rVV10 in our DFT code (PAW, 480 eV, dipole correction) relaxed up to 6 Å on each side of the interface, and the same atoms of each slab alone, for up to three pairs of endings. The values are those of the pair with the highest work of separation less the cost of its two cuts, which is the potential's less what the bare slabs gain in DFT. Band edges are those of the unstrained bulk crystals in HSE06, plus any spin–orbit shift from r²SCAN in VASP, lined up by the atoms' potentials in each slab's middle, and followed to the interface along any field there.", "check_against_measurements": {"summary": "The barriers were compared with published measurements on 249 pairs, whatever face was measured and with a pair's two barriers related by its measured gap, and were 0.45 eV off for electrons and 0.53 for holes (root mean square), with the largest misses on wide gaps. Their differences between two substrates under one metal beat predicting none, though for electrons only narrowly without the gaps of over 5 eV, but those between two metals on one substrate didn't: they were 0.44 eV off against 0.38, though 70% of those measured at 0.2 eV or more had the right sign. The works were compared with those of 62 pairs, mostly from liquid drops on ceramics or glass and then raised by 28% (the median by which the solid metals' calculated surface energies exceed their liquids' measured surface tensions), and were 0.76 J/m² too high on average, most of all on nitrides, SiC and diamond, and their differences were worse than predicting none (1.04 against 0.54 J/m²). The dipole is unchecked. Where two metals' barriers were calculated to differ by 0.65 eV or more, the measured difference was typically a third of that, so a ranking of metals is the calculation's, and may not hold in real contacts. The 25 electron barriers that were calculated at 0.6 eV or less, with 1.5 eV or more for holes, were 0.5 eV too low on average. About a fifth of the library was added after this comparison: most of its magnets, ordered alloys and semimetals, every crystal of over 24 atoms, and those with Pr, Nd or a noble gas. Eleven electron barriers with those metals, seven of them Cr's, were then 0.77 eV off, or 0.43 without Cr on BN, which was 2.2 eV too low. Three more were stopped unfinished.", "properties": {"electron barrier": {"bar": "missed, with an error in a change of substrate of 0.63 eV, against a bar of 0.40 and 1.31 for predicting no change", "least_change_taken_as_resolved": "0.65 eV"}, "hole barrier": {"bar": "missed, with an error in a change of substrate of 0.80 eV, against a bar of 0.40 and 1.71 for predicting no change", "least_change_taken_as_resolved": "0.8 eV"}}, "failed": {"a barrier's change between two metals on one substrate": "an error of 0.44 eV, against a bar of 0.40 and 0.38 for predicting no change", "work of separation": "an error in a change of 1.04 J/m², against a bar of 0.45 and 0.54 for predicting no change"}}, "known_limit": "Against measurements of liquid metals on crystals with a gap, this method's works of separation did worse than predicting no change. They are those of ideal, clean faces, and can be many times the measured ones, above all on diamond, SiC and nitrides. Our DFT code often warns that a k-mesh, which is shifted off Γ, lacks the crystal's symmetry. For 107 bulk crystals with that warning, the HSE06 gaps were within 0.1 eV of VASP's. Its effect on the slabs is untested.", "warnings": ["Nothing tests how far the two crystals would react in time, or whether this interface could be grown. Other faces, endings or oxygen contents can give very different values."], "caution": "Some of these results are doubtful; see the notes after them.", "substrate": {"formula": "Ag2SO4", "space_group": "Fddd", "lattice_lengths_A": [5.774, 10.155, 12.617], "face": "(111)", "cells_in_the_ending": 1, "outer_planes_before_relaxing": "Ag, O₂ at 0.8 Å, AgO₂ at 1.3 Å, S at 1.5 Å", "on_the_relaxed_bare_face": "each element's outermost atom lies at a depth of 0.0 Å for O, 0.0 Å for Ag and 0.9 Å for S", "hse06_gap_eV": 3.16, "r2scan_rvv10_gap_without_spin_orbit_coupling_eV": 1.77, "spin_orbit_coupling_included": true, "bare_ionisation_energy_eV": 6.61, "bare_electron_affinity_eV": 3.45}, "film": {"formula": "TaAs", "space_group": "I4_1md", "lattice_lengths_A": [3.437, 3.437, 11.67], "face": "(103)", "cells_in_the_ending": 1, "outer_planes_before_relaxing": "As, TaAs at 0.6 Å, Ta at 1.3 Å, As at 2.6 Å", "on_the_relaxed_bare_face": "each element's outermost atom lies at a depth of 0.0 Å for As and 0.9 Å for Ta", "note": "The lattice lengths are the unstrained crystal's, and the bare levels the strained film's.", "bare_work_function_eV": 4.81}, "fit": "3 cells of TaAs(103) on 2 of Ag₂SO₄(111), with [31-1] along [01-1], in 79.3 Å² and 172 atoms; the film is strained by +2.8% and −3.9% in the plane and +0.8% along its normal", "values": {"electron_barrier_eV": 1.51, "hole_barrier_eV": 1.65, "work_of_separation_J_per_m2": 1.11, "shortest_distance_across_A": 2.13, "interface_dipole_eV": -0.14}, "standard_errors": {}, "definitions": {"electron_barrier_eV": "The substrate's conduction edge less the Fermi level.", "hole_barrier_eV": "The Fermi level less the substrate's valence edge.", "work_of_separation_J_per_m2": "The energy to part the interface into two relaxed slabs, with the film still strained.", "shortest_distance_across_A": "The shortest distance between an atom of the substrate and one of the film.", "interface_dipole_eV": "How far joining raises the film's levels against the substrate's, from where a common vacuum level puts them."}, "search": ["the learned potential PET-MAD, with D3's dispersion, relaxed 32 placings, and has a work of separation of 1.24 J/m² for this one", "Ag₂SO₄ ends, before relaxing and in one cell of its face, in Ag, O₂ at 0.8 Å, AgO₂ at 1.3 Å, S at 1.5 Å", "TaAs ends, before relaxing and in one cell of its face, in As, TaAs at 0.6 Å, Ta at 1.3 Å, As at 2.6 Å"], "other_endings": [], "bonding": "shortest distance across 2.13 Å (Ta–O, the film's atom first); contacts within 1.17 times their covalent radii and 0.7 Å of both atoms' shortest: Ta–O 2.5 per nm² at 2.13–2.16 Å, As–Ag 7.6 per nm² at 2.52–2.73 Å, Ta–Ag 3.8 per nm² at 2.87–3.11 Å", "structure": {"cell_A": [[-4.414, 6.789, 0.0], [-7.268, -6.789, 0.0], [0.0, 0.0, 44.8]], "symbols": "Ag O O Ag O O S S O O Ag O O Ag Ag O O Ag O O S S O O Ag O O Ag Ag O O Ag O O S S O O Ag O O Ag Ag O O Ag O O S S O O Ag O O Ag Ag O O Ag O O S S O O Ag O O Ag Ag O O Ag O O S S O O Ag O O Ag Ag O O Ag O O S S O O Ag O O Ag Ag O O Ag O O S S O O Ag O O Ag Ta Ta As As Ta Ta As As Ta Ta As As Ta Ta As As Ta Ta As As Ta Ta As As Ta Ta As As Ta Ta As As Ta Ta As As Ta Ta As As Ta Ta As As Ta Ta As As Ta Ta As As Ta Ta As As Ta Ta As As", "substrate_atoms": 112, "positions_from_the_learned_potential_A": [[-4.21, 2.11, 7.13], [-1.98, 2.68, 7.34], [-7.53, -5.82, 7.08], [-8.58, -1.94, 7.98], [-4.8, 4.24, 8.01], [-2.41, 0.43, 8.09], [-1.34, 1.47, 7.94], [-4.3, 4.61, 9.35], [-10.47, -1.19, 9.25], [-8.07, -4.97, 9.3], [-4.16, 1.05, 9.76], [-6.85, -1.62, 10.15], [-3.76, 3.4, 10.07], [-8.68, -2.92, 10.75], [-1.51, 0.47, 11.19], [-4.82, 1.08, 12.04], [-9.15, -0.83, 12.2], [-4.37, 3.37, 12.48], [-1.9, 2.42, 12.57], [-4.22, 5.73, 12.77], [-10.32, -0.15, 12.8], [-8.83, -4.01, 13.97], [-7.66, -3.1, 14.0], [-4.14, 0.22, 14.2], [-7.51, -0.74, 14.29], [-2.73, 3.47, 14.57], [-1.22, 1.56, 14.73], [-4.59, 2.19, 15.45], [-10.15, -1.41, 15.98], [-7.67, -0.78, 16.7], [-4.74, 4.1, 16.86], [-1.39, 1.52, 17.14], [-4.75, 0.56, 17.23], [-8.51, -2.91, 17.43], [-7.33, -2.0, 17.46], [-4.41, 0.93, 18.63], [-3.24, 1.84, 18.66], [-7.0, -1.64, 18.86], [-3.09, 4.19, 18.95], [-7.01, -5.18, 19.23], [-9.9, -0.31, 19.39], [-1.68, 0.45, 20.13], [-7.0, -3.16, 20.65], [-9.59, -2.66, 21.45], [-8.39, -4.67, 22.02], [-9.68, -0.24, 21.75], [-6.5, -0.87, 22.66], [-3.55, 2.06, 21.73], [-2.4, 2.86, 22.23], [-7.12, -0.37, 23.88], [-6.06, 0.37, 24.69], [-2.58, 3.13, 23.68], [-6.68, -4.77, 23.82], [-8.29, 0.46, 23.67], [-7.55, -1.56, 24.73], [-10.13, -1.83, 25.07], [-5.64, -4.68, 7.13], [-7.83, 2.68, 7.34], [-6.1, 0.97, 7.08], [-2.74, -1.94, 7.98], [-6.23, -2.55, 8.01], [-8.25, 0.43, 8.09], [-7.18, 1.47, 7.94], [-5.73, -2.18, 9.35], [-4.63, -1.19, 9.25], [-6.65, 1.82, 9.3], [-10.0, 1.05, 9.76], [-5.43, 5.17, 10.15], [-5.19, -3.39, 10.07], [-7.25, 3.87, 10.75], [-7.35, 0.47, 11.19], [-6.24, -5.71, 12.04], [-3.31, -0.83, 12.2], [-5.8, -3.41, 12.48], [-7.74, 2.42, 12.57], [-5.65, -1.06, 12.77], [-4.48, -0.15, 12.8], [-7.4, 2.78, 13.97], [-6.23, 3.69, 14.0], [-9.98, 0.22, 14.2], [-1.67, -0.74, 14.29], [-4.16, -3.32, 14.57], [-7.06, 1.56, 14.73], [-6.01, -4.6, 15.45], [-4.31, -1.41, 15.98], [-1.83, -0.78, 16.7], [-6.16, -2.69, 16.86], [-7.23, 1.52, 17.14], [-10.59, 0.56, 17.23], [-7.08, 3.88, 17.43], [-5.91, 4.79, 17.46], [-10.26, 0.93, 18.63], [-9.08, 1.84, 18.66], [-5.57, 5.15, 18.86], [-4.52, -2.59, 18.95], [-5.59, 1.61, 19.23], [-4.08, -0.29, 19.41], [-7.38, 0.3, 20.2], [-5.38, 3.46, 20.66], [-4.21, -2.48, 21.33], [-7.38, 2.24, 21.49], [-4.24, -0.17, 21.88], [-4.87, 5.72, 21.46], [-5.37, -4.53, 21.9], [-4.08, -3.77, 22.07], [-5.23, 5.63, 22.89], [-4.12, 6.27, 23.68], [-3.88, -3.53, 23.51], [-4.97, 2.69, 24.9], [-2.07, -0.41, 23.13], [-5.41, 4.22, 23.27], [-3.46, -1.59, 24.51], [-2.63, 0.1, 37.31], [-5.18, 2.75, 37.01], [-4.52, 6.63, 37.72], [-2.66, 2.53, 36.65], [-5.56, 5.38, 35.5], [-3.47, 0.99, 34.65], [-5.41, 2.87, 34.56], [-0.91, 0.73, 33.99], [-3.85, 3.64, 32.67], [-1.83, -0.69, 32.01], [-3.73, 1.14, 32.02], [-6.12, 3.6, 31.39], [-2.22, 1.97, 30.07], [-4.61, 4.43, 29.41], [-2.09, -0.52, 29.46], [-4.5, 1.91, 28.77], [-0.57, 0.3, 27.52], [-2.87, 2.71, 26.95], [-4.85, 4.58, 26.83], [-2.86, 0.28, 26.2], [-5.05, -2.16, 37.31], [-7.6, 0.49, 37.01], [-6.94, 4.37, 37.72], [-5.08, 0.26, 36.65], [-7.98, 3.11, 35.5], [-5.9, -1.27, 34.65], [-7.83, 0.6, 34.56], [-3.33, -1.53, 33.99], [-6.27, 1.38, 32.67], [-4.26, -2.95, 32.01], [-6.15, -1.12, 32.02], [-8.54, 1.34, 31.39], [-4.64, -0.29, 30.09], [-7.05, 2.18, 29.38], [-4.52, -2.79, 29.45], [-6.9, -0.33, 28.76], [-2.97, -1.97, 27.54], [-5.43, 0.48, 26.78], [-7.31, 2.34, 26.77], [-5.23, -2.04, 26.29], [-7.47, -4.43, 37.31], [-10.02, -1.77, 37.01], [-9.36, 2.11, 37.72], [-7.5, -2.0, 36.65], [-10.4, 0.85, 35.5], [-8.32, -3.53, 34.65], [-10.25, -1.66, 34.56], [-5.75, -3.8, 33.99], [-8.69, -0.89, 32.67], [-6.68, -5.21, 32.01], [-8.57, -3.38, 32.02], [-10.96, -0.92, 31.39], [-7.05, -2.55, 30.09], [-9.46, -0.08, 29.4], [-6.95, -5.05, 29.45], [-9.32, -2.57, 28.82], [-5.42, -4.26, 27.51], [-7.8, -1.81, 26.84], [-9.66, 0.09, 26.79], [-7.67, -4.31, 26.08]], "relaxed_positions_A": [[-4.21, 2.11, 7.13], [-1.98, 2.68, 7.34], [-7.53, -5.82, 7.08], [-8.58, -1.94, 7.98], [-4.8, 4.24, 8.01], [-2.41, 0.43, 8.09], [-1.34, 1.47, 7.94], [-4.3, 4.61, 9.35], [-10.47, -1.19, 9.25], [-8.07, -4.97, 9.3], [-4.16, 1.05, 9.76], [-6.85, -1.62, 10.15], [-3.76, 3.4, 10.07], [-8.68, -2.92, 10.75], [-1.51, 0.47, 11.19], [-4.82, 1.08, 12.04], [-9.15, -0.83, 12.2], [-4.37, 3.37, 12.48], [-1.9, 2.42, 12.57], [-4.22, 5.73, 12.77], [-10.32, -0.15, 12.8], [-8.83, -4.01, 13.97], [-7.66, -3.1, 14.0], [-4.14, 0.22, 14.2], [-7.51, -0.74, 14.29], [-2.73, 3.47, 14.57], [-1.22, 1.56, 14.73], [-4.59, 2.19, 15.45], [-10.15, -1.41, 15.98], [-7.67, -0.78, 16.7], [-4.74, 4.1, 16.86], [-1.39, 1.52, 17.14], [-4.75, 0.56, 17.23], [-8.51, -2.91, 17.43], [-7.33, -2.0, 17.46], [-4.41, 0.93, 18.63], [-3.24, 1.84, 18.66], [-7.0, -1.64, 18.86], [-3.09, 4.19, 18.95], [-7.01, -5.18, 19.23], [-9.9, -0.31, 19.39], [-1.68, 0.43, 20.1], [-6.94, -3.16, 20.64], [-9.55, -2.65, 21.33], [-8.4, -4.68, 21.94], [-9.69, -0.26, 21.77], [-6.46, -0.86, 22.65], [-3.56, 2.11, 21.68], [-2.39, 2.89, 22.14], [-7.12, -0.41, 23.87], [-6.1, 0.37, 24.7], [-2.53, 3.21, 23.58], [-6.77, -4.75, 23.8], [-8.31, 0.38, 23.65], [-7.5, -1.61, 24.71], [-10.15, -1.84, 25.04], [-5.64, -4.68, 7.13], [-7.83, 2.68, 7.34], [-6.1, 0.97, 7.08], [-2.74, -1.94, 7.98], [-6.23, -2.55, 8.01], [-8.25, 0.43, 8.09], [-7.18, 1.47, 7.94], [-5.73, -2.18, 9.35], [-4.63, -1.19, 9.25], [-6.65, 1.82, 9.3], [-10.0, 1.05, 9.76], [-5.43, 5.17, 10.15], [-5.19, -3.39, 10.07], [-7.25, 3.87, 10.75], [-7.35, 0.47, 11.19], [-6.24, -5.71, 12.04], [-3.31, -0.83, 12.2], [-5.8, -3.41, 12.48], [-7.74, 2.42, 12.57], [-5.65, -1.06, 12.77], [-4.48, -0.15, 12.8], [-7.4, 2.78, 13.97], [-6.23, 3.69, 14.0], [-9.98, 0.22, 14.2], [-1.67, -0.74, 14.29], [-4.16, -3.32, 14.57], [-7.06, 1.56, 14.73], [-6.01, -4.6, 15.45], [-4.31, -1.41, 15.98], [-1.83, -0.78, 16.7], [-6.16, -2.69, 16.86], [-7.23, 1.52, 17.14], [-10.59, 0.56, 17.23], [-7.08, 3.88, 17.43], [-5.91, 4.79, 17.46], [-10.26, 0.93, 18.63], [-9.08, 1.84, 18.66], [-5.57, 5.15, 18.86], [-4.52, -2.59, 18.95], [-5.59, 1.61, 19.23], [-4.08, -0.3, 19.41], [-7.41, 0.29, 20.17], [-5.43, 3.48, 20.67], [-4.19, -2.5, 21.35], [-7.39, 2.2, 21.51], [-4.25, -0.14, 21.86], [-4.86, 5.73, 21.46], [-5.38, -4.55, 21.9], [-4.09, -3.8, 22.08], [-5.27, 5.66, 22.89], [-4.2, 6.31, 23.71], [-3.89, -3.56, 23.52], [-4.85, 2.68, 24.86], [-2.13, -0.4, 23.09], [-5.44, 4.24, 23.27], [-3.48, -1.61, 24.5], [-2.61, 0.09, 37.33], [-5.16, 2.75, 37.02], [-4.5, 6.62, 37.73], [-2.64, 2.52, 36.66], [-5.54, 5.37, 35.51], [-3.46, 0.98, 34.66], [-5.39, 2.86, 34.57], [-0.89, 0.72, 34.0], [-3.83, 3.63, 32.68], [-1.82, -0.69, 32.03], [-3.71, 1.14, 32.03], [-6.1, 3.59, 31.4], [-2.2, 1.96, 30.08], [-4.58, 4.41, 29.41], [-2.06, -0.54, 29.46], [-4.49, 1.9, 28.8], [-0.55, 0.27, 27.51], [-2.88, 2.69, 26.95], [-4.86, 4.57, 26.84], [-2.88, 0.29, 26.22], [-5.03, -2.17, 37.33], [-7.58, 0.48, 37.02], [-6.92, 4.36, 37.73], [-5.06, 0.26, 36.66], [-7.96, 3.11, 35.51], [-5.88, -1.28, 34.66], [-7.81, 0.6, 34.57], [-3.31, -1.54, 34.0], [-6.25, 1.37, 32.68], [-4.24, -2.96, 32.03], [-6.13, -1.13, 32.03], [-8.52, 1.33, 31.4], [-4.63, -0.31, 30.09], [-7.03, 2.17, 29.39], [-4.5, -2.81, 29.46], [-6.88, -0.34, 28.75], [-2.94, -1.99, 27.54], [-5.41, 0.52, 26.74], [-7.29, 2.35, 26.76], [-5.23, -2.04, 26.35], [-7.46, -4.43, 37.33], [-10.0, -1.78, 37.02], [-9.35, 2.1, 37.73], [-7.49, -2.01, 36.66], [-10.39, 0.84, 35.51], [-8.3, -3.54, 34.66], [-10.24, -1.67, 34.57], [-5.74, -3.8, 34.0], [-8.67, -0.9, 32.68], [-6.66, -5.22, 32.03], [-8.55, -3.39, 32.03], [-10.95, -0.93, 31.4], [-7.03, -2.57, 30.08], [-9.44, -0.1, 29.4], [-6.92, -5.07, 29.44], [-9.29, -2.6, 28.82], [-5.4, -4.28, 27.51], [-7.79, -1.83, 26.81], [-9.63, 0.07, 26.79], [-7.69, -4.32, 26.11]], "largest_force_eV_per_A": 0.05}, "notes_on_the_results": {"warnings": ["TaAs has few states at its Fermi level, which its faces, strain or doping can therefore move, and it's calculated without spin–orbit coupling.", "The joined cell has rearranged, moving an atom of Ag in Ag₂SO₄ by 1.7 Å, and another search could end elsewhere."]}, "run_times": ["structure search with the learned potential PET-MAD and D3 (172 atoms): 651 s on 16 vCPUs (AMD EPYC).", "r²SCAN+rVV10 potentials and edges of a bulk crystal in our DFT code (14 atoms): 7 s on 16 vCPUs (AMD EPYC).", "HSE06 band edges of a bulk crystal in our DFT code (14 atoms): 24 s on 16 vCPUs (AMD EPYC).", "r²SCAN+rVV10 relaxation of a slab in our DFT code, 3 runs (60 to 172 atoms): 82 to 667 s each on 16 vCPUs (Intel Xeon).", "r²SCAN+rVV10 single point of a slab in our DFT code (172 atoms): 848 s on 60 vCPUs (Intel Xeon).", "r²SCAN+rVV10 single point of a slab in our DFT code, 2 runs (60 to 112 atoms): 122 to 499 s each on 16 vCPUs (AMD EPYC, Intel Xeon)."]}